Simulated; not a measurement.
{"title": "A molecule parts over two of the surface's atoms (the etchant: HBr; the proton's relay: none; the surface: bare monoclinic HfO₂(001); the earlier steps: 3 × HBr on one Hf; the atoms to which its halves are drawn: Hf and O)", "sort": "a molecule parts over two of the surface's atoms", "series": [{"series": "A molecule parts over two of the surface's atoms (the etchant: HBr; the proton's relay: none; the earlier steps: 3 × HBr on one cation; the atoms to which its halves are drawn: a cation and O)", "what_changes": "the surface and its site", "here": "bare monoclinic HfO₂(001); Hf and O"}, {"series": "A molecule parts over two of the surface's atoms (the etchant: HBr; the proton's relay: none; the surface: bare monoclinic HfO₂(001); the atoms to which its halves are drawn: Hf and O; the earlier steps' gas: HBr)", "what_changes": "the number of earlier steps on that atom", "here": "3"}, {"series": "A molecule parts over two of the surface's atoms (the etchant: HX; the proton's relay: none; the surface: bare monoclinic HfO₂(001); the earlier steps: 3 × HX on one Hf; the atoms to which its halves are drawn: Hf and O)", "what_changes": "the halogen X", "here": "Br"}], "method": "The structures were to be converged with r²SCAN+rVV10 on a slab, in the DFT code, after any search for them with a learned potential.", "no_result": "The step wasn't searched, since the product of the earlier step *HfBr₂ + *O + HBr(g) → *HfBr₂–Br + *O–H rearranged as it relaxed. ", "run_times": ["search for the lowest product with the learned potential PET-MAD and D3(BJ), 4 runs (98 to 102 atoms): 316 to 523 s each on 16 vCPUs (AMD EPYC, Intel Xeon).", "r²SCAN+rVV10 relaxation, with the learned potential PET-MAD choosing the steps, 7 runs (96 to 102 atoms): 39 to 221 s each on 16 vCPUs (AMD EPYC, Intel Xeon).", "r²SCAN+rVV10 single point, with a search for lower electronic states, 7 runs (96 to 102 atoms): 68 to 136 s each on 16 vCPUs (AMD EPYC, Intel Xeon).", "r²SCAN+rVV10 relaxation of a molecule in the DFT code, with the learned potential PET-MAD choosing the steps (2 atoms): 13 s on 8 vCPUs (AMD EPYC).", "r²SCAN+rVV10 single point of a molecule in the DFT code, with a search for lower electronic states (2 atoms): 16 s on 8 vCPUs (AMD EPYC)."]}